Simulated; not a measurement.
{"property": "nucleation of a metal on a surface: a small cluster, flat against heaped", "metal": "Au", "atoms": 4, "substrate": "monolayer 1T-SnS₂", "series": ["Au clusters on monolayer 1T-SnS₂, by the number of atoms", "Clusters of 4 atoms on monolayer 1T-SnS₂, by the metal", "Clusters of 4 Au atoms, by the substrate"], "slab": "It's one free-standing layer. Its cell has 48 atoms.", "method": "Plane-wave PAW DFT, with a dipole correction, a 2×2 k-mesh and 0.03 eV of Gaussian smearing, from which the energies are extrapolated to none. r²SCAN+rVV10 (cutoff 450 eV) chose the structures. PBEsol (420 eV) and rev-vdW-DF2 (420 eV) relaxed those again wherever they give a value, with no wider search. Each of these has its own lattice constant. HSE06+D3(BJ) (420 eV) gives single points on r²SCAN+rVV10's structures. In the DFT code each final energy had a search for lower electronic states with collinear spins, which doesn't try every magnetic order. There is no spin–orbit, zero-point or thermal term, and no vibrations were calculated. The free atom is in each method's lowest state, which needn't be the real atom's.", "search": "The learned potentials PET-MAD-S v1.6.0 and PET-OMat-S v1.0.0 (with D3) and a third one relaxed 466 random, grown and altered starts, and any that split or came within 4.3 Å of its periodic image was dropped. r²SCAN+rVV10 at 450 eV on a 1×1 k-mesh shifted off Γ began to relax 14 of their low structures, and went on with 6, of which 3 had the full settings. A potential also chose some of the relaxations' steps, but every structure here ends on DFT's own forces (at most 0.06 eV/Å, or 0.08 in the other relaxed methods).", "definitions": "A cluster is heaped if an atom sits on top of others, or stands over 1.2 Å above one and clearly further from the slab, so an upright one counts. Any other is called flat, and can be tilted, puckered or even three-dimensional. Either may be a saddle. One under which a bond of the slab has parted counts apart, as reacted. Reactions, alloying and defects weren't searched for. But for their difference, the energies are of the lower of flat and heaped, and a positive binding is a gain.", "known_errors": "This method missed our own marks against measurements. In r²SCAN+rVV10, dimers' binding on metals had a median error of 47% (0.09 eV; always guessing the measured median gives 34%), too strong in 6 of 14, with the right sign in 10 of 11 changes over 0.1 eV. Lone atoms' binding, nearly all on metals, had a median error of 26% (0.53 eV; always guessing the measured median gives 15%), too strong in 21 of 26, with the right sign in 48 of 62 changes over 0.1 eV. Whether the flat cluster of six is the lower gave the observed wetting in 50 of 59 pairs, and wrongly said 'wets' in 9 and 'does not wet' in 0, while guessing that metals alone are wetted gets 50. No nitride, silica or passivated face was among these. A search of twice the effort from another seed, on 25 random pairs of this sort, ended over 0.1 eV lower for 8 of 129 structures and as much higher for 1 (by at most 1.2 eV, or 11% of that one's binding against free atoms). It found 6 forms that the first hadn't, and missed 3. With a denser mesh (and a metal one layer thicker) or a wider sheet, the binding per atom of 12 clusters of four against free atoms moved by at most 0.09 eV (2%). Heaped less flat moved by at most 0.11 eV (10% of its mean size), but for one case whose new search missed the lowest heap, by 2.0 eV.", "doubts": ["Some of these results are doubtful; see the notes after them."], "energies_eV": {"heaped less flat, for the whole cluster (positive if flat is lower)": {"r²SCAN+rVV10": -0.86, "PBEsol": -0.4, "rev-vdW-DF2": -0.63, "HSE06+D3(BJ)": -0.83}, "binding per atom, against lone adatoms": {"r²SCAN+rVV10": 0.84, "PBEsol": 0.55, "rev-vdW-DF2": 0.6, "HSE06+D3(BJ)": 0.81}, "binding of the last atom, against a lone adatom": {"r²SCAN+rVV10": 0.85, "PBEsol": 0.36, "rev-vdW-DF2": 0.48}, "energy per atom over the bulk metal": {"r²SCAN+rVV10": 1.45, "PBEsol": 1.3, "rev-vdW-DF2": 1.18}, "binding per atom, against free atoms": {"r²SCAN+rVV10": 2.37, "PBEsol": 2.43, "rev-vdW-DF2": 2.19, "HSE06+D3(BJ)": 2.13}, "binding against two clusters, of 2 and 2 atoms": {"r²SCAN+rVV10": 1.47, "PBEsol": 1.2, "rev-vdW-DF2": 1.25, "HSE06+D3(BJ)": 1.27}}, "agreement_on_the_sign": {"heaped less flat, for the whole cluster (positive if flat is lower)": "all 4 methods agree", "binding per atom, against lone adatoms": "all 4 methods agree"}, "structures_in_r²SCAN+rVV10": {"surface_cell_ang": [[14.62, 0.0], [7.31, 12.66]], "flat": {"shape": "planar", "raised_atoms": 0, "distances_between_neighbours_ang": [2.6, 2.6, 2.76, 2.89], "each_atom's_nearest_in_the_slab_ang": ["S 2.53", "S 2.51", "S 2.44", "S 2.45"], "heights_over_the_clean_slab's_highest_atom_but_H_ang": [1.85, 1.83, 1.66, 1.65], "largest_move_of_a_slab_atom_but_H_ang": 0.45, "bader_charge_e": 0.28, "atoms'_Hirshfeld_moments_muB": [0.0, 0.0, 0.0, 0.0], "moment_of_the_cell_muB": 0.0, "highest_filled_and_lowest_empty_level_on_the_mesh_from_the_vacuum_eV": [-5.32, -5.25], "binding_within_the_cluster_lifted_off_and_frozen_eV": 5.83, "binding_of_that_frozen_cluster_to_the_slab_eV": 2.77, "distance_to_its_periodic_image_ang": 11.0, "atoms_from_its_middle_ang": ["Au -1.80 -0.55 0.10", "Au -0.44 1.85 0.08", "Au 0.40 -1.91 -0.09", "Au 1.84 0.60 -0.10"], "nearest_slab_atoms_ang": ["S 1.76 -3.07 -1.75", "S 3.53 -0.01 -1.75", "S -1.68 3.06 -1.73", "S -3.49 -0.09 -1.72", "S 0.05 -0.04 -2.20", "S 1.84 3.11 -1.86", "S -1.78 -3.17 -1.85"]}, "heaped": {"shape": "planar", "raised_atoms": 2, "distances_between_neighbours_ang": [2.52, 2.56, 2.62, 2.69], "each_atom's_nearest_in_the_slab_ang": ["S 3.84", "S 2.25", "S 2.36", "S 4.80"], "heights_over_the_clean_slab's_highest_atom_but_H_ang": [3.36, 2.16, 1.9, 4.72], "largest_move_of_a_slab_atom_but_H_ang": 0.07, "bader_charge_e": -0.05, "atoms'_Hirshfeld_moments_muB": [0.0, 0.0, 0.0, 0.0], "moment_of_the_cell_muB": 0.0, "highest_filled_and_lowest_empty_level_on_the_mesh_from_the_vacuum_eV": [-5.78, -5.22], "binding_within_the_cluster_lifted_off_and_frozen_eV": 6.63, "binding_of_that_frozen_cluster_to_the_slab_eV": 2.83, "distance_to_its_periodic_image_ang": 11.0, "atoms_from_its_middle_ang": ["Au 0.00 0.65 0.33", "Au 0.00 -1.76 -0.87", "Au 0.00 2.70 -1.14", "Au 0.00 -1.60 1.68"], "nearest_slab_atoms_ang": ["S 0.00 -2.23 -3.07", "S -0.01 4.11 -3.03", "S -1.86 0.96 -3.02", "S 1.85 0.95 -3.02"]}}, "states_in_HSE06+D3(BJ)": {"flat": {"moment_of_the_cell_muB": 0.0, "highest_filled_and_lowest_empty_level_on_the_mesh_from_the_vacuum_eV": [-5.23, -5.04]}, "heaped": {"moment_of_the_cell_muB": 0.0, "highest_filled_and_lowest_empty_level_on_the_mesh_from_the_vacuum_eV": [-5.76, -5.03]}, "clean slab": {"band_edges_from_the_vacuum_on_a_3x3_mesh_through_Gamma_eV": [-7.41, -4.94]}, "D3's_part_of_heaped_less_flat_which_can_jump_with_coordination_eV": 0.62}, "lone_adatom": {"binding_against_the_free_atom_eV": {"r²SCAN+rVV10": 1.53, "PBEsol": 1.88, "rev-vdW-DF2": 1.59, "HSE06+D3(BJ)": 1.32}, "in_r²SCAN+rVV10": {"each_atom's_nearest_in_the_slab_ang": ["S 2.51, S 2.51, S 2.51"], "heights_over_the_clean_slab's_highest_atom_but_H_ang": [1.39], "largest_move_of_a_slab_atom_but_H_ang": 0.06, "bader_charge_e": 0.22, "atoms'_Hirshfeld_moments_muB": [0.1], "moment_of_the_cell_muB": 0.5, "work_function_eV": 5.1}}, "free_atom's_unpaired_electrons": {"r²SCAN+rVV10": 1.0, "PBEsol": 1.0, "rev-vdW-DF2": 1.0, "HSE06+D3(BJ)": 1.0}, "bulk_metal_cohesive_energy_eV": {"r²SCAN+rVV10": 3.82, "PBEsol": 3.73, "rev-vdW-DF2": 3.37}, "clean_slab_in_r²SCAN+rVV10": {"band_edges_from_the_vacuum_on_a_3x3_mesh_through_Gamma_eV": [-7.12, -5.16]}, "other_runs": "Those of the lone adatom, the clean slab and the other references are in this pair's record of two atoms, and each smaller cluster's in its own.", "notes_on_the_results": {"doubts": ["With 1 Au a reacted structure lies lower in r²SCAN+rVV10, so the intact ones that the energies use are only metastable."]}, "run_times": ["relaxations with a learned potential, and not DFT, 5 runs (52 atoms): 1 to 10 s each on one shared H100.", "search for a cluster's structures on the learned potential PET-MAD-S v1.6.0 (52 atoms): 127 s on 8 vCPUs (Intel Xeon).", "search for a cluster's structures on the learned potential PET-OMat-S v1.0.0 (52 atoms): 115 s on 8 vCPUs (Intel Xeon).", "r²SCAN+rVV10 points of a first look at a cluster, in the DFT code, 7 runs (52 atoms): 84 to 145 s each on 8 vCPUs (AMD EPYC, AMD EPYC 9755).", "r²SCAN+rVV10 points of a first look at a cluster (first steps chosen on PET-MAD-S v1.6.0, corrected to them), in the DFT code, 4 runs (52 atoms): 136 to 181 s each on 8 vCPUs (AMD EPYC 9755, Intel Xeon).", "r²SCAN+rVV10 points of a first look at a cluster (first steps chosen on PET-OMat-S v1.0.0, corrected to them), in the DFT code, 3 runs (52 atoms): 113 to 274 s each on 8 vCPUs (AMD EPYC 9755, Intel Xeon).", "r²SCAN+rVV10 points that relax a cluster (first steps chosen on PET-MAD-S v1.6.0, corrected to them), in the DFT code, 2 runs (52 atoms): 36 to 354 s each on 8 vCPUs (AMD EPYC, Intel Xeon).", "r²SCAN+rVV10 points that relax a cluster, in the DFT code, 2 runs (52 atoms): 17 to 143 s each on 8 vCPUs (AMD EPYC, Intel Xeon).", "r²SCAN+rVV10 points that relax a cluster (first steps chosen on PET-OMat-S v1.0.0, corrected to them), in the DFT code, 2 runs (52 atoms): 47 to 89 s each on 8 vCPUs (Intel Xeon).", "r²SCAN+rVV10 points that relax a cluster, with the search for lower states (first steps chosen on PET-OMat-S v1.0.0, corrected to them), in the DFT code (52 atoms): 687 s on 16 vCPUs (Intel Xeon).", "r²SCAN+rVV10 points that relax a cluster, with the search for lower states, in the DFT code (52 atoms): 613 s on 16 vCPUs (Intel Xeon).", "r²SCAN+rVV10 points that relax a cluster, with the search for lower states (first steps chosen on PET-MAD-S v1.6.0, corrected to them), in the DFT code (52 atoms): 442 s on 16 vCPUs (AMD EPYC).", "PBEsol points that relax a cluster, with the search for lower states (first steps chosen on PET-OMat-S v1.0.0, corrected to them), in the DFT code (52 atoms): 118 s on 16 vCPUs (AMD EPYC).", "rev-vdW-DF2 points that relax a cluster, with the search for lower states (first steps chosen on PET-OMat-S v1.0.0, corrected to them), in the DFT code (52 atoms): 118 s on 16 vCPUs (AMD EPYC).", "HSE06+D3(BJ) single point of a cluster on its slab, with the search for lower states, in the DFT code, 2 runs (52 atoms): 39 to 41 s each on one H100.", "r²SCAN+rVV10 single points of a cluster lifted off its slab, with the search for lower states, in the DFT code, 2 runs (4 atoms): 58 to 189 s each on 8 vCPUs (AMD EPYC, AMD EPYC 9755).", "PBEsol points that relax a cluster, with the search for lower states, in the DFT code (52 atoms): 129 s on 16 vCPUs (AMD EPYC).", "rev-vdW-DF2 points that relax a cluster, with the search for lower states, in the DFT code (52 atoms): 150 s on 16 vCPUs (AMD EPYC)."]}